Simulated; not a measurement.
{"formula": "Sc3IrPd2", "space_group": "P4/mmm", "property": "Bader charges", "method": {"name": "r²SCAN, with Bader's analysis of the density", "program": "our DFT code", "known_error": "In our tests on over 100 crystals, our DFT code's and VASP's mean charges of an element differed by 0.01 e in the median, and by about 0.3 e at most, in perchlorates, where our DFT code's match a calculation with all the electrons."}, "notes": ["A Bader charge is not an oxidation state: in a salt it's usually smaller, and in an alloy it also counts how the atoms share the space.", "Our own script averages the atoms' charges, and gives any maximum of the density on a bond between two like atoms of a non-metal or metalloid to those atoms.", "Electrons between the atoms, as in an electride, count as an atom's unless the density has a maximum there.", "The values leave out spin–orbit coupling."], "values": {"mean_charges_e": {"Sc": 1.61, "Ir": -1.83, "Pd": -1.5}, "mean_basin_volumes_Å3": {"Sc": 10.4, "Ir": 25.3, "Pd": 24.0}}, "structure": {"cell": {"a": 3.209, "c": 10.141}, "sites": [["Sc", "1a", 0, 0, 0], ["Sc", "2g", 0, 0, 0.3389], ["Ir", "1d", 0.5, 0.5, 0.5], ["Pd", "2h", 0.5, 0.5, 0.1678]], "relaxed_in": "r²SCAN", "starting_structure": "a guess, made by putting other elements into another crystal's structure, and relaxing or resizing it with learned potentials"}, "ground_state": {"method": "r²SCAN", "program": "our DFT code", "energy_above_hull_meV_per_atom": 13, "magnetic_order": "none"}, "run_times": {"this_property": ["Our DFT code, r²SCAN single point with Bader charges (6 atoms, 864 k-points): 16 s on 4 vCPUs (Intel Xeon)."]}}